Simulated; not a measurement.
{"property": "segregation of a dopant, solute or vacancy to a planar fault", "host": "RuAl", "host_structure": "B2", "fault": "antiphase boundary on (1 1 2), with a shift of 1/2[1 1 -1]", "guest": "Al on a site of Ru", "series": ["Guests on sites of Ru at the antiphase boundary on (1 1 2), with a shift of 1/2[1 1 -1] in B2 RuAl"], "definition": "A segregation energy is that of the cell with the guest at a site, less that with it at the reference, 11.6 Å from the fault's middle. A negative one means that the fault binds the guest. As the clean fault relaxed, its two sides moved 0.5 Å sideways from the ideal structure's.", "method": "r²SCAN, with plane waves and PAW, in a fixed periodic cell of 160 sites, in which the faults lie 24 Å apart and the guest 8.4 Å from its images. The learned potential PET-MAD, which knows no charge, relaxed 15 starts, with the guest or its neighbours pushed off each site. r²SCAN relaxed every atom, from each ideal site, keeping each start's symmetry. The plane waves faded out smoothly about a cutoff of 450 eV, with Gaussian smearing of 0.2 eV, and energies are taken to zero width. It was relaxed on 3×3×1 k-points, and its energy is on 9×7×2. The DFT code's search for lower electronic states ran on each final structure, on the coarser mesh, and included magnetic ones. PBEsol and RPBE repeated the main sites as single points on r²SCAN's structures, at 360 and 360 eV. The structures were scaled by 0.998 for PBEsol and 1.013 for RPBE, which brings the pure host to that functional's own volume. There is no spin–orbit coupling, and no vibration or temperature. Neighbours are listed out to 3.15 Å, or to 1.22 times the nearest one's distance if that is more.", "known_errors": "These segregation energies haven't been checked against measurements. Wider or longer cells, or denser k-meshes, moved the energies of ten substitutional solutes in nonmagnetic elemental metals by 0.005 eV (5%) on average, and at most by 0.02. Larger cells weren't tried in compounds. A search with three times the starts and no symmetry changed one of 13 cases drawn at random, none of them an interstitial, by over 0.01 eV. That was Ni in TiN, by 0.06, which can leave its site in several directions. A metal's expansion is an estimate, corrected by the finer mesh's stress and a guessed stiffness, and can differ by 0.05 Å from its relaxed structure's.", "segregation_energy_on_the_site_nearest_the_fault's_middle_eV": {"r2SCAN": -0.708, "PBEsol": -0.758, "RPBE": -0.7}, "agreement": "The methods agree on the sign. They span 0.058, or 8% of their mean size.", "sites": [{"height_ang": -0.59, "segregation_energy_eV": {"r2SCAN": -0.708, "PBEsol": -0.758, "RPBE": -0.7}, "r2SCAN": {"without_the_guest": {"neighbours_ang": "2 Ru at 2.499, 1 Al at 2.580, 1 Al at 2.591, 1 Al at 2.643, 2 Al at 2.650, 1 Ru at 2.697, 2 Ru at 2.894, 1 Al at 2.903, 1 Ru at 2.975", "bader_charge_e": -1.26}, "neighbours_ang": "2 Ru at 2.529, 1 Ru at 2.598, 1 Al at 2.650, 1 Al at 2.670, 2 Al at 2.703, 1 Al at 2.788, 1 Ru at 2.860, 1 Al at 2.921, 2 Ru at 2.938", "move_off_the_site_ang": 0.1, "bader_charge_e": 1.66, "segregation_on_the_coarser_mesh_eV": -0.715}}, {"height_ang": -1.69, "segregation_energy_eV": {"r2SCAN": 0.546, "PBEsol": 0.478, "RPBE": 0.474}, "r2SCAN": {"without_the_guest": {"neighbours_ang": "2 Al at 2.511, 1 Al at 2.589, 1 Al at 2.594, 2 Al at 2.648, 1 Ru at 2.697, 1 Al at 2.722, 1 Al at 2.814, 2 Ru at 2.894, 1 Ru at 3.060, 2 Ru at 3.076", "bader_charge_e": -2.3}, "neighbours_ang": "1 Al at 2.631, 1 Ru at 2.646, 4 Al at 2.684, 1 Al at 2.733, 1 Ru at 2.748, 1 Al at 2.753, 2 Ru at 2.884, 2 Ru at 2.937, 1 Al at 3.163", "move_off_the_site_ang": 0.21, "bader_charge_e": 1.17, "segregation_on_the_coarser_mesh_eV": 0.512}}, {"height_ang": -3.02, "segregation_energy_eV": {"r2SCAN": 0.753}, "r2SCAN": {"without_the_guest": {"neighbours_ang": "1 Al at 2.486, 2 Al at 2.516, 1 Al at 2.580, 3 Al at 2.590, 1 Al at 2.602, 1 Ru at 2.975, 2 Ru at 2.997, 1 Ru at 3.002, 2 Ru at 3.076", "bader_charge_e": -2.39}, "neighbours_ang": "2 Al at 2.663, 1 Al at 2.679, 3 Al at 2.688, 1 Al at 2.698, 1 Al at 2.719, 1 Ru at 2.806, 2 Ru at 2.835, 1 Ru at 2.926, 2 Ru at 3.070", "move_off_the_site_ang": 0.1, "bader_charge_e": 0.87, "segregation_on_the_coarser_mesh_eV": 0.737}}, {"height_ang": -10.35, "segregation_energy_eV": {"r2SCAN": -0.008}, "r2SCAN": {"without_the_guest": {"neighbours_ang": "8 Al at 2.583, 6 Ru at 2.983", "bader_charge_e": -2.12}, "neighbours_ang": "2 Al at 2.697, 4 Al at 2.717, 2 Al at 2.725, 3 Ru at 2.875, 1 Ru at 2.880, 2 Ru at 2.886", "move_off_the_site_ang": 0.01, "bader_charge_e": 0.74, "segregation_on_the_coarser_mesh_eV": 0.0}}, {"height_ang": -11.57, "role": "the reference", "stands_at_eV": 0.0, "r2SCAN": {"without_the_guest": {"neighbours_ang": "8 Al at 2.583, 6 Ru at 2.983", "bader_charge_e": -2.12}, "neighbours_ang": "2 Al at 2.697, 4 Al at 2.716, 2 Al at 2.728, 2 Ru at 2.877, 4 Ru at 2.882", "move_off_the_site_ang": 0.0, "bader_charge_e": 0.73}}], "relaxation_volume_at_the_reference_from_the_cell's_pressure_r2SCAN_ang3": 3.0, "clean_fault_r2SCAN": {"energy_mJ_per_m2": 942, "expansion_along_the_normal_ang": 0.1, "volume_for_each_site_ang3": 13.33}, "perfect_crystal_r2SCAN": {"space_group": "Pm-3m (221)", "unstrained_cell_to_which_the_indices_refer": {"a_ang": 2.983, "b_ang": 2.983, "c_ang": 2.983, "alpha": 90.0, "beta": 90.0, "gamma": 90.0}, "bulk_modulus_at_fixed_shape_and_sites_GPa": 220}, "structures_r2SCAN": {"about": "The atoms are those nearest the guest, in Å from it, with z along the fault's normal.", "cell_ang": [[8.438, 0.0, 0.0], [0.0, 10.334, 0.0], [0.0, -1.344, 24.459]], "at_a_height_of_-0.59_ang": ["Al 0.000 0.000 0.000", "Ru 2.135 0.544 1.242", "Ru -2.135 0.544 1.242", "Ru 0.000 -1.182 2.314", "Al 0.000 -2.649 -0.095", "Al 0.000 2.666 -0.143", "Al 2.160 -0.882 -1.366", "Al -2.160 -0.882 -1.366", "Al 0.000 0.981 -2.609", "Ru 0.000 -1.595 -2.374", "Al 0.000 1.407 2.560", "Ru 2.096 1.701 -1.160", "Ru -2.096 1.701 -1.160", "Al 2.117 -2.051 1.333", "Al -2.117 -2.051 1.333", "Al 2.109 3.100 1.356", "Al -2.109 3.100 1.356", "Ru 2.118 -3.448 -1.154", "Ru -2.118 -3.448 -1.154", "Ru 4.219 0.040 -0.086", "Ru 2.109 0.084 -3.725", "Ru -2.109 0.084 -3.725", "Al 2.102 -0.369 3.714", "Al -2.102 -0.369 3.714", "Ru 0.000 3.525 -2.479", "Al 0.000 -3.756 2.558", "Ru 0.000 4.006 2.361"], "at_the_reference": ["Al 0.000 0.000 0.000", "Al 0.000 2.697 -0.003", "Al 0.000 -2.698 0.000", "Al -2.217 0.909 1.278", "Al -2.217 -0.907 -1.281", "Al 2.217 0.909 1.278", "Al 2.217 -0.907 -1.281", "Al 0.000 0.913 -2.569", "Al 0.000 -0.913 2.571", "Ru 0.000 1.656 2.351", "Ru 0.000 -1.656 -2.354", "Ru -2.038 -1.661 1.179", "Ru 2.038 -1.661 1.179", "Ru -2.038 1.663 -1.181", "Ru 2.038 1.663 -1.181", "Ru 4.219 -0.002 0.001", "Ru -2.114 0.004 3.662", "Ru 2.114 0.004 3.662", "Ru -2.114 -3.453 -1.223", "Ru 2.114 -3.453 -1.223", "Ru 0.000 -3.455 2.443", "Ru -2.114 0.001 -3.665", "Ru -2.115 3.455 1.220", "Ru 2.114 0.001 -3.665", "Ru 2.115 3.455 1.220", "Ru 0.000 3.455 -2.444"]}, "run_times": ["r²SCAN relaxation of the perfect crystal, in the DFT code (2 atoms): 15 s on 8 vCPUs (AMD EPYC).", "a search of a boundary's structures on the learned potential PET-MAD (40 atoms): 31 s on 16 vCPUs (Intel Xeon).", "r²SCAN relaxation of a fault, with single points of it and of the perfect crystal, in the DFT code (40 atoms): 887 s on 16 vCPUs (AMD EPYC).", "a search of a guest's sites and forms on the learned potential PET-MAD (160 atoms): 46 s on 16 vCPUs (AMD EPYC).", "r²SCAN runs of the wide cell without a guest, in the DFT code, 2 runs (160 atoms): 240 to 278 s each on 16 vCPUs (AMD EPYC, Intel Xeon 6975P-C).", "r²SCAN relaxation and single point of a guest at one site, in the DFT code, 5 runs (160 atoms): 1,051 to 2,814 s each on 16 vCPUs (AMD EPYC, AMD EPYC 9755, Intel Xeon, Intel Xeon Platinum 8488C).", "PBEsol search for the perfect crystal's volume, in the DFT code (2 atoms): 6 s on 8 vCPUs (AMD EPYC).", "PBEsol single points on r²SCAN's structures, in the DFT code, 3 runs (160 atoms): 549 to 1,024 s each on 16 vCPUs (AMD EPYC 9755, Intel Xeon 6975P-C).", "RPBE search for the perfect crystal's volume, in the DFT code (2 atoms): 9 s on 8 vCPUs (AMD EPYC).", "RPBE single points on r²SCAN's structures, in the DFT code, 3 runs (160 atoms): 548 to 1,300 s each on 16 vCPUs (Intel Xeon 6975P-C, Intel Xeon Platinum 8259CL)."]}